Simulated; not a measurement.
{"series": "Adsorption of compounds of Hf on amorphous HfO₂ with 6.7 F per nm²", "what_changes": "the ligands", "about": "These values are gathered from the members' own records, and the series may have further members that aren't given here. A pair of members is compared in the methods that have both. The methods disagree on it if two put it in opposite orders, each by more than any stated margin, and it's otherwise too close to tell if one is within that margin. Signs are counted likewise. A percentage is null where the mean size is within the margin. Agreement between methods doesn't show that they're right.", "quantities": [{"quantity": "adsorption energy, in eV", "methods_and_checks": ["Plane-wave PAW DFT, with one adsorbate in a periodic slab's cell. A learned potential proposed the poses, r²SCAN+rVV10 relaxed the best, and the other functionals took its lowest structure, which they relaxed again on metals and left as it was elsewhere, so another form may be lower in them. Each value is for the lowest structure found in which the adsorbate stays whole, counted from the clean slab and the free adsorbate, and is negative for binding. A member that reacted in every start, or in effect in its lowest structure, is missing. Reactions weren't searched for and no barrier was calculated, so a member with no remark on a lower product may be only metastable too. Members can also differ in their cell, as each one's coverage shows, and unlike surfaces in their slab's thickness and in how fully they're ended."], "members": [{"member": "HfCl4", "note": "0.8 per nm²; Hf bonded to the surface's F at 2.06 Å, with 1 Hf–F bond of the slab opened, reaching below the outermost atoms; counted from a metastable form of the clean slab; its class is unchecked against measurements", "r²SCAN+rVV10": -2.31, "rev-vdW-DF2": -1.75, "RPBE-D3": -1.37, "HSE06-D3": -2.36, "ωB97M-V": -2.4}, {"member": "Hf(NMe2)4", "note": "0.8 per nm²; Hf bonded to the surface's F at 2.24 Å, reaching below the outermost atoms; counted from a metastable form of the clean slab; its class is unchecked against measurements", "r²SCAN+rVV10": -2.92, "rev-vdW-DF2": -2.3, "RPBE-D3": -2.3, "HSE06-D3": -2.92, "ωB97M-V": -3.04}, {"member": "HfCp(NMe2)3", "note": "0.8 per nm²; Hf bonded to the surface's F at 2.24 Å, reaching below the outermost atoms; counted from a metastable form of the clean slab; its class is unchecked against measurements", "r²SCAN+rVV10": -2.39, "rev-vdW-DF2": -1.77, "RPBE-D3": -1.73, "HSE06-D3": -2.44, "ωB97M-V": -2.56}], "agreement": {"margin": 0.05, "all methods": {"on_each_member's_sign": {"agree": 3, "disagree": 0}, "on_each_pair's_order": {"agree": 2, "disagree": 0, "too_close_to_tell": 1}}, "rev-vdW-DF2 against r²SCAN+rVV10": {"on_each_member's_sign": {"agree": 3, "disagree": 0}, "on_each_pair's_order": {"agree": 2, "disagree": 0, "too_close_to_tell": 1}, "mean_difference": 0.6, "mean_absolute_difference_as_percent_of_the_mean_size": 23.6, "mean_absolute_difference_in_changes_between_members_as_percent_of_their_mean_size": 9.8}, "RPBE-D3 against r²SCAN+rVV10": {"on_each_member's_sign": {"agree": 3, "disagree": 0}, "on_each_pair's_order": {"agree": 3, "disagree": 0}, "mean_difference": 0.74, "mean_absolute_difference_as_percent_of_the_mean_size": 29.1, "mean_absolute_difference_in_changes_between_members_as_percent_of_their_mean_size": 52.5}, "HSE06-D3 against r²SCAN+rVV10": {"on_each_member's_sign": {"agree": 3, "disagree": 0}, "on_each_pair's_order": {"agree": 3, "disagree": 0}, "mean_difference": -0.0333, "mean_absolute_difference_as_percent_of_the_mean_size": 1.3, "mean_absolute_difference_in_changes_between_members_as_percent_of_their_mean_size": 8.2}, "ωB97M-V against r²SCAN+rVV10": {"on_each_member's_sign": {"agree": 3, "disagree": 0}, "on_each_pair's_order": {"agree": 3, "disagree": 0}, "mean_difference": -0.127, "mean_absolute_difference_as_percent_of_the_mean_size": 5.0, "mean_absolute_difference_in_changes_between_members_as_percent_of_their_mean_size": 13.1}}}]}